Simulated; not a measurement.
{"formula": "La2CuP2O", "space_group": "C2/m", "property": "phonon spectrum", "method": {"name": "harmonic phonons by finite displacements in r²SCAN", "program": "The DFT code for the forces and phonopy 4.13 for the interpolation, with our own scripts for the force constants and sums", "known_error": "In our tests on crystals that r²SCAN makes metals without moments, the entropy at 298 K was typically 2% from the measured one and at worst 13% too low (13 crystals), the highest optical frequency at Γ, without any longitudinal shift, typically 4% and at worst 14% (14), and the zone's boundary wasn't tested."}, "notes": ["The force constants are from frozen waves at 6 distinct wavevectors, on a superlattice that is at least 8 Å across.", "On a superlattice under 10 Å across the displacements may be off by 5% or more, since it has few of the long waves on which they rest.", "The sums over the modes are given whether or not the crystal survives to each temperature, and leave out anharmonicity and thermal expansion.", "The k-points can move a metal's low modes far: in our tests a denser mesh raised one by half in one metal, and made a large imaginary one real in another.", "An instability that the Fermi surface causes between the calculated wavevectors could be missed, as could a weak one to a uniform strain.", "The Debye temperature is that of a Debye spectrum with the same mean frequency, and can lie far from the usual one, which rests on the sound waves.", "The dispersion's lines are in the reciprocal axes of the conventional cell, and run from Γ up to the wave that doubles the primitive cell. A point with * is interpolated, which is least sure for the lowest branches, and can make a real mode imaginary. On a superlattice under 10 Å across, a low mode with * can be off by half or more, as one was in our test of HfVGe. Without the LO–TO splitting, its longitudinal modes may be too low at ζ = 0, and any interpolated point is less sure.", "Wavevectors q are in the reciprocal axes of the conventional cell.", "The remaining notes are on the crystal's structure and ground state.", "r²SCAN puts Cu's and Ag's filled d levels too high, so such a compound's gap is typically 0.6 to 1.1 eV too narrow, and can close."], "caution": "Some of these results are doubtful; see the notes after them.", "values": {"has_imaginary_modes": false, "highest_frequency_cm-1": 449, "optical_frequencies_at_gamma_cm-1": [85, 87, 87, 90, 90, 102, 110, 114, 117, 122, 127, 138, 152, 157, 161, 171, 179, 180, 181, 214, 256, 263, 279, 283, 311, 318, 321, 323, 335, 367, 373, 377, 443], "frequencies_at_zone_boundary_cm-1": {"q = (1, 0, 0)": [40, 63, 79, 81, 83, 88, 90, 101, 110, 116, 117, 121, 129, 131, 137, 140, 147, 153, 164, 181, 183, 189, 216, 266, 276, 277, 284, 306, 317, 324, 325, 332, 365, 380, 397, 444], "q = (1, 0, 1/2)": [46, 55, 62, 63, 82, 98, 100, 104, 106, 106, 116, 118, 128, 129, 140, 141, 154, 158, 162, 171, 182, 183, 214, 265, 266, 288, 298, 312, 314, 319, 329, 341, 366, 372, 388, 443], "q = (0, 0, 1/2)": [47, 52, 54, 54, 88, 90, 92, 102, 104, 109, 113, 115, 122, 124, 130, 150, 158, 166, 166, 175, 181, 207, 222, 259, 262, 278, 291, 311, 316, 318, 328, 335, 366, 377, 408, 444], "q = (1/2, 1/2, 1/2)": [81, 94, 95, 96, 102, 103, 111, 112, 115, 121, 133, 136, 139, 155, 164, 165, 168, 175, 184, 187, 193, 221, 222, 270, 270, 277, 283, 285, 287, 312, 314, 342, 342, 434, 438, 449], "q = (1/2, 1/2, 0)": [84, 87, 90, 98, 105, 105, 112, 112, 117, 117, 130, 135, 142, 152, 162, 166, 172, 175, 186, 189, 191, 221, 222, 270, 271, 279, 283, 286, 290, 311, 312, 341, 343, 434, 441, 446]}, "dispersion_cm-1": {"(ζ, 0, 0)": {"ζ = 0": [0, 0, 0, 85, 87, 87, 90, 90, 102, 110, 114, 117, 122, 127, 138, 152, 157, 161, 171, 179, 180, 181, 214, 256, 263, 279, 283, 311, 318, 321, 323, 335, 367, 373, 377, 443], "ζ = 1/2*": [27, 41, 61, 78, 84, 84, 91, 99, 104, 108, 112, 122, 126, 129, 135, 151, 158, 160, 162, 175, 182, 194, 213, 261, 270, 273, 285, 308, 315, 322, 324, 337, 366, 371, 393, 443], "ζ = 1": [40, 63, 79, 81, 83, 88, 90, 101, 110, 116, 117, 121, 129, 131, 137, 140, 147, 153, 164, 181, 183, 189, 216, 266, 276, 277, 284, 306, 317, 324, 325, 332, 365, 380, 397, 444]}, "(0, ζ, 0)": {"ζ = 0": [0, 0, 0, 85, 87, 87, 90, 90, 102, 110, 114, 117, 122, 127, 138, 152, 157, 161, 171, 179, 180, 181, 214, 256, 263, 279, 283, 311, 318, 321, 323, 335, 367, 373, 377, 443], "ζ = 1/2*": [76, 93, 94, 96, 103, 106, 112, 113, 115, 117, 133, 137, 140, 152, 163, 166, 167, 177, 188, 188, 192, 221, 222, 270, 271, 280, 281, 285, 291, 310, 313, 342, 342, 434, 439, 447], "ζ = 1": [40, 63, 79, 81, 83, 88, 90, 101, 110, 116, 117, 121, 129, 131, 137, 140, 147, 153, 164, 181, 183, 189, 216, 266, 276, 277, 284, 306, 317, 324, 325, 332, 365, 380, 397, 444]}, "(0, 0, ζ)": {"ζ = 0": [0, 0, 0, 85, 87, 87, 90, 90, 102, 110, 114, 117, 122, 127, 138, 152, 157, 161, 171, 179, 180, 181, 214, 256, 263, 279, 283, 311, 318, 321, 323, 335, 367, 373, 377, 443], "ζ = 1/4*": [25, 27, 51, 72, 75, 92, 94, 96, 104, 111, 114, 116, 122, 127, 134, 153, 157, 161, 168, 176, 181, 199, 215, 258, 262, 279, 287, 311, 318, 318, 326, 336, 366, 370, 398, 443], "ζ = 1/2": [47, 52, 54, 54, 88, 90, 92, 102, 104, 109, 113, 115, 122, 124, 130, 150, 158, 166, 166, 175, 181, 207, 222, 259, 262, 278, 291, 311, 316, 318, 328, 335, 366, 377, 408, 444]}}, "density_of_states": {"bin_width_cm-1": 25, "percent_of_modes": [0, 1, 4, 11, 13, 11, 12, 8, 4, 0, 6, 8, 6, 6, 2, 2, 1, 5]}, "mean_frequency_cm-1": 204, "mean_frequency_by_element_cm-1": {"La": 124, "Cu": 144, "P": 247, "O": 340}, "debye_temperature_of_the_mean_frequency_K": 392, "widest_gap_cm-1": 34, "branch_groups": [{"branches": 23, "range_cm-1": [0, 222], "kinetic_energy_percent": {"La": 51, "P": 25, "Cu": 23}}, {"branches": 13, "range_cm-1": [256, 449], "kinetic_energy_percent": {"P": 48, "O": 44}}], "zero_point_energy_meV_per_atom": 38.0, "vibrational_free_energy_meV_per_atom": {"50 K": 38, "100 K": 34, "200 K": 18, "298 K": -8, "600 K": -131, "1000 K": -353}, "vibrational_entropy_J_per_K_mol_atoms": {"50 K": 2.7, "100 K": 9.5, "200 K": 21.5, "298 K": 30.1, "600 K": 46.7, "1000 K": 59.2}, "isochoric_heat_capacity_J_per_K_mol_atoms": {"50 K": 6.0, "100 K": 13.7, "200 K": 20.4, "298 K": 22.6, "600 K": 24.3, "1000 K": 24.7}, "isochoric_specific_heat_at_298_K_J_per_g_K": 0.324, "mean_on_site_force_constant_N_per_m": {"La": 144, "Cu": 92, "P": 126, "O": 113}, "rms_displacement_along_one_axis_at_298_K_Å": {"La": 0.076, "Cu": 0.095, "P": 0.088, "O": 0.087}, "rms_displacement_along_one_axis_at_0_K_Å": {"La": 0.034, "Cu": 0.046, "P": 0.051, "O": 0.058}, "rms_displacement_by_axis_at_298_K_Å": {"La": {"a": 0.077, "b": 0.073, "c": 0.075}, "Cu": {"a": 0.087, "b": 0.086, "c": 0.099}, "P": {"a": 0.079, "b": 0.09, "c": 0.08}, "O": {"a": 0.092, "b": 0.081, "c": 0.084}}}, "structure": {"cell": {"a": 15.122, "b": 4.153, "c": 10.043, "beta": 129.88}, "sites": [["La", "4i", 0.1287, 0, 0.4516], ["La", "4i", 0.173, 0, 0.1131], ["Cu", "4i", 0.4056, 0, 0.1897], ["P", "4i", 0.1437, 0, 0.7737], ["P", "4i", 0.4651, 0, 0.8632], ["O", "4i", 0.2776, 0, 0.424]], "relaxed_in": "r²SCAN", "starting_structure": "a guess, made by putting other elements into another crystal's structure, and relaxing or resizing it with learned potentials"}, "ground_state": {"method": "r²SCAN", "program": "dft", "energy_above_hull_meV_per_atom": 0, "magnetic_order": "none"}, "notes_on_the_results": {"notes": ["With so small a gap the electrons are smeared by 0.15 eV, as a metal's are, which can put some of them across it.", "The band gap in r²SCAN is too small for Born charges, so the LO–TO splitting is left out near Γ, and the top of each band of modes may be too low. So may the highest frequency, and any gap between the bands may be too wide or not be real.", "The zone's boundary is listed only where a wave doubles the cell. The softest mode there has 63% of its kinetic energy on La, 21% on P and 12% on Cu, and moves the atoms mostly along b. P moves furthest.", "It's calculated as a metal, without LO–TO splitting, so if the real crystal has a gap, the top of each band of modes may be too low."]}, "run_times": {"this_property": ["r²SCAN single point, 97 runs: from 20 s (12 atoms, 320 k-points) to 87 s (24 atoms, 160 k-points) on 16 vCPUs, summing to 95 min.", "phonopy, phonon spectrum and thermal properties from given force constants (12 atoms): 3 s on 4 vCPUs (AMD EPYC).", "phonopy, phonon density of states from given force constants (12 atoms): 2 s on 4 vCPUs (AMD EPYC).", "phonopy, phonon dispersion from given force constants (12 atoms): 2 s on 4 vCPUs (AMD EPYC).", "Together these used 25 vCPU-hours."]}}